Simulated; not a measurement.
{"material": "P4₂/mnm GeO₂(100) on P3₁21 Te(10-10)", "family": "junctions of semiconductors and insulators", "design": {"substrate": "Te", "film": "GeO2", "fit": 1}, "method": "One abrupt interface between two stoichiometric slabs in vacuum, at 0 K, with the film strained to the substrate. Indices are on the axes of each space group's standard setting. Each crystal was relaxed beforehand in r²SCAN+rVV10 in VASP. The learned potential PET-MAD ranked its faces and endings, and with D3 chose the arrangement, and but for magnetic metals and some other magnets set the film's thinning and inner displacements and each slab's far face, which DFT holds as they are. r²SCAN+rVV10 in our DFT code (PAW, 480 eV, dipole correction) relaxed up to 6 Å on each side of the interface, and the same atoms of each slab alone, for up to three pairs of endings. The values are those of the pair with the highest work of separation less the cost of its two cuts, which is the potential's less what the bare slabs gain in DFT. Band edges are those of the unstrained bulk crystals in HSE06, plus any spin–orbit shift from r²SCAN in VASP, lined up by the atoms' potentials in each slab's middle, and followed to the interface along any field there.", "check_against_measurements": {"summary": "The valence offsets were compared with published measurements on 103 pairs, whatever face was measured, and the conduction offsets on 40, many of them derived from measured gaps. They were 0.91 and 0.93 eV off (root mean square). Half of the valence offsets were within 0.38 eV, but 19 missed by over 1 eV, and the worst by 3.9 eV. Sorted afterwards, those with a face that is said to be made neutral by a partly filled plane, or with a warning of a field, did no better than predicting no change, and those with a gap of over 6 eV were about 1.2 eV off. The work and the dipole are unchecked. About a fifth of the library was added after this comparison: most of its magnets, ordered alloys and semimetals, every crystal of over 24 atoms, and those with Pr, Nd or a noble gas.", "properties": {"valence offset": {"bar": "missed, with a mean error in a change of 0.92 eV, against a bar of 0.35 and 1.76 for predicting no change", "least_change_taken_as_resolved": "0.95 eV"}, "conduction offset": {"bar": "missed, with a mean error in a change of 0.70 eV, against a bar of 0.35 and 1.42 for predicting no change", "least_change_taken_as_resolved": "0.95 eV"}}}, "warnings": ["Nothing tests how far the two crystals would react in time, or whether this interface could be grown. Other faces, endings or oxygen contents can give very different values."], "caution": "Some of these results are doubtful; see the notes after them.", "substrate": {"formula": "Te", "space_group": "P3_121", "lattice_lengths_A": [4.467, 4.467, 5.95], "face": "(10-10)", "cells_in_the_ending": 1, "outer_planes_before_relaxing": "Te, Te at 1.0 Å, Te at 2.1 Å", "hse06_gap_eV": 0.41, "r2scan_rvv10_gap_without_spin_orbit_coupling_eV": 0.34, "spin_orbit_coupling_included": true, "bare_ionisation_energy_eV": 4.7, "bare_electron_affinity_eV": 4.29}, "film": {"formula": "GeO2", "space_group": "P4_2/mnm", "lattice_lengths_A": [4.4, 4.4, 2.875], "face": "(100)", "cells_in_the_ending": 1, "outer_planes_before_relaxing": "O, Ge at 0.9 Å, O at 1.7 Å, O at 2.2 Å", "on_the_relaxed_bare_face": "each element's outermost atom lies at a depth of 0.0 Å for O and 1.0 Å for Ge", "note": "The lattice lengths are the unstrained crystal's, and the bare levels the strained film's.", "hse06_gap_eV": 3.75, "r2scan_rvv10_gap_without_spin_orbit_coupling_eV": 2.51, "spin_orbit_coupling_included": true, "bare_ionisation_energy_eV": 9.52, "bare_electron_affinity_eV": 5.77}, "fit": "2 cells of GeO₂(100) on 1 of Te(10-10), with [010] along [1-210], in 26.6 Å² and 66 atoms; the film is strained by +3.5% and +1.5% in the plane and −2.5% along its normal", "values": {"valence_offset_eV": -3.75, "conduction_offset_eV": -0.41, "work_of_separation_J_per_m2": 0.35, "shortest_distance_across_A": 3.1, "interface_dipole_eV": 1.07, "alignment": "staggered (type II), with the lower conduction edge in GeO₂ and the higher valence edge in Te"}, "standard_errors": {"valence_offset_eV": 0.2, "conduction_offset_eV": 0.2, "interface_dipole_eV": 0.2}, "definitions": {"valence_offset_eV": "The film's valence edge less the substrate's.", "conduction_offset_eV": "The film's conduction edge less the substrate's.", "work_of_separation_J_per_m2": "The energy to part the interface into two relaxed slabs, with the film still strained.", "shortest_distance_across_A": "The shortest distance between an atom of the substrate and one of the film.", "interface_dipole_eV": "How far joining raises the film's levels against the substrate's, from where a common vacuum level puts them.", "standard_errors": "Rough allowances for tied endings, a field in a slab, charge in r²SCAN's bands or a semimetal's gap on the k-mesh. They aren't statistical, and leave out the method's own error."}, "search": ["the learned potential PET-MAD, with D3's dispersion, relaxed 32 placings, and has a work of separation of 0.40 J/m² for this one", "Te ends, before relaxing and in one cell of its face, in Te, Te at 1.0 Å, Te at 2.1 Å", "GeO₂ ends, before relaxing and in one cell of its face, in O, Ge at 0.9 Å, O at 1.7 Å, O at 2.2 Å"], "other_endings": [], "bonding": "shortest distance across 3.10 Å (O–Te, the film's atom first); contacts within 1.17 times their covalent radii and 0.7 Å of both atoms' shortest: none", "structure": {"cell_A": [[4.467, 0.0, 0.0], [0.0, 5.95, 0.0], [0.0, 0.0, 53.76]], "symbols": "Te Te Te Te Te Te Te Te Te Te Te Te Te Te Te Te Te Te O Ge O O Ge O O Ge O O Ge O O Ge O O Ge O O Ge O O Ge O O Ge O O Ge O O Ge O O Ge O O Ge O O Ge O O Ge O O Ge O", "substrate_atoms": 18, "positions_from_the_learned_potential_A": [[2.75, 5.84, 6.55], [1.07, 1.9, 7.46], [2.82, 3.88, 8.57], [0.57, 5.94, 10.47], [3.28, 1.98, 11.48], [0.59, 3.97, 12.51], [2.83, 0.0, 14.32], [1.05, 1.98, 15.35], [2.83, 3.97, 16.38], [0.59, 0.0, 18.19], [3.28, 1.98, 19.22], [0.59, 3.97, 20.24], [2.83, 0.0, 22.06], [1.05, 1.98, 23.09], [2.81, 3.97, 24.12], [0.47, 0.06, 25.98], [3.2, 2.05, 27.04], [0.45, 4.04, 27.97], [4.41, 4.3, 47.21], [0.43, 5.79, 46.25], [1.51, 4.31, 45.46], [3.65, 5.8, 44.93], [2.75, 4.31, 44.09], [1.91, 5.8, 43.24], [4.15, 4.31, 42.81], [0.52, 5.8, 41.95], [1.36, 4.31, 41.08], [3.59, 5.8, 40.67], [2.75, 4.31, 39.8], [1.92, 5.79, 38.94], [4.15, 4.31, 38.52], [0.52, 5.8, 37.66], [1.36, 4.31, 36.79], [3.59, 5.8, 36.37], [2.75, 4.31, 35.51], [1.92, 5.8, 34.63], [4.15, 4.31, 34.2], [0.52, 5.8, 33.38], [1.4, 4.31, 32.5], [3.74, 5.8, 31.99], [2.68, 4.3, 31.22], [2.2, 5.79, 30.21], [4.41, 1.33, 47.21], [0.43, 2.81, 46.25], [1.51, 1.34, 45.46], [3.65, 2.82, 44.93], [2.75, 1.33, 44.09], [1.91, 2.82, 43.24], [4.15, 1.33, 42.81], [0.52, 2.82, 41.95], [1.36, 1.34, 41.08], [3.59, 2.82, 40.67], [2.75, 1.33, 39.8], [1.92, 2.82, 38.94], [4.15, 1.33, 38.52], [0.52, 2.82, 37.66], [1.36, 1.34, 36.79], [3.59, 2.82, 36.37], [2.75, 1.33, 35.51], [1.92, 2.82, 34.63], [4.15, 1.34, 34.2], [0.52, 2.82, 33.37], [1.4, 1.33, 32.51], [3.74, 2.82, 31.99], [2.67, 1.32, 31.22], [2.18, 2.81, 30.23]], "relaxed_positions_A": [[2.75, 5.84, 6.55], [1.07, 1.9, 7.46], [2.82, 3.88, 8.57], [0.57, 5.94, 10.47], [3.28, 1.98, 11.48], [0.59, 3.97, 12.51], [2.83, 0.0, 14.32], [1.05, 1.98, 15.35], [2.83, 3.97, 16.38], [0.59, 0.0, 18.19], [3.28, 1.98, 19.22], [0.59, 3.97, 20.24], [2.83, 0.0, 22.06], [1.05, 1.98, 23.09], [2.79, 3.98, 24.12], [0.46, 0.08, 26.0], [3.17, 2.05, 27.04], [0.42, 4.06, 27.99], [4.43, 4.29, 47.17], [0.46, 5.78, 46.21], [1.53, 4.3, 45.41], [3.67, 5.79, 44.88], [2.78, 4.3, 44.05], [1.94, 5.79, 43.2], [4.17, 4.3, 42.77], [0.55, 5.79, 41.91], [1.38, 4.31, 41.04], [3.62, 5.79, 40.63], [2.78, 4.3, 39.76], [1.94, 5.79, 38.9], [4.18, 4.3, 38.48], [0.55, 5.79, 37.61], [1.38, 4.31, 36.75], [3.62, 5.79, 36.33], [2.78, 4.3, 35.47], [1.94, 5.79, 34.61], [4.17, 4.3, 34.18], [0.55, 5.79, 33.33], [1.44, 4.3, 32.49], [3.76, 5.79, 31.96], [2.7, 4.3, 31.17], [2.17, 5.79, 30.21], [4.43, 1.32, 47.17], [0.46, 2.81, 46.21], [1.53, 1.33, 45.41], [3.67, 2.81, 44.88], [2.78, 1.33, 44.05], [1.94, 2.82, 43.2], [4.17, 1.33, 42.77], [0.55, 2.81, 41.91], [1.38, 1.33, 41.04], [3.62, 2.82, 40.63], [2.78, 1.33, 39.76], [1.94, 2.81, 38.9], [4.18, 1.32, 38.48], [0.55, 2.81, 37.61], [1.38, 1.33, 36.75], [3.62, 2.82, 36.33], [2.78, 1.33, 35.47], [1.94, 2.82, 34.61], [4.16, 1.33, 34.18], [0.55, 2.82, 33.33], [1.43, 1.32, 32.5], [3.77, 2.81, 31.95], [2.68, 1.31, 31.18], [2.16, 2.8, 30.23]], "largest_force_eV_per_A": 0.017}, "notes_on_the_results": {"warnings": ["The slab of GeO₂ carries a field, by which its levels are put 0.14 eV lower at the interface than in its middle. The values are less sure for that.", "In r²SCAN's narrower gaps the two crystals' bands overlap, so charge that passes between them may make the offsets too small."]}, "run_times": ["structure search with the learned potential PET-MAD and D3 (66 atoms): 197 s on 16 vCPUs (AMD EPYC).", "r²SCAN+rVV10 potentials and edges of a bulk crystal in our DFT code, 2 runs (3 to 6 atoms): 4 s each on 16 vCPUs (AMD EPYC).", "HSE06 band edges of a bulk crystal in our DFT code, 2 runs (3 to 6 atoms): 5 to 7 s each on 16 vCPUs (AMD EPYC).", "r²SCAN+rVV10 relaxation of a slab in our DFT code, 3 runs (18 to 66 atoms): 47 to 182 s each on 16 vCPUs (Intel Xeon).", "r²SCAN+rVV10 single point of a slab in our DFT code, 3 runs (18 to 66 atoms): 25 to 92 s each on 16 vCPUs (Intel Xeon)."]}